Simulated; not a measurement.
{"title": "Electromigration barriers: the Pd interstitial in PdSi", "crystal": {"formula": "PdSi", "structure": "MnP type", "space group": "Pnma (62)", "r²SCAN conventional cell's edges in Å, and its angles": [5.583, 3.45, 6.13, 90.0, 90.0, 90.0]}, "method": "Plane-wave PAW DFT in our DFT code, in a periodic cell of 96 sites, at the perfect crystal's lattice at 0 K, with no spin–orbit coupling or zero-point energy. The learned potential PET-MAD proposed the starting structures, and gives none of the values. Structures and vibrations are r²SCAN's, without spin, with 0.25 eV of Gaussian smearing and k-points about 0.26 Å⁻¹ apart. Energies are single points on an interpolated mesh that is three times as fine, extrapolated from 0.15 eV of smearing to none, each with a search for lower electronic and magnetic states at 0.41 Å⁻¹. PBEsol and RPBE take those structures, scaled to their own volumes of the crystal. The smooth cutoff's middle is 390 eV in r²SCAN and 360 eV in the others. Each energy is corrected to zero pressure, by r²SCAN's stress and bulk modulus.", "lab_check": "This method missed its lab check. The main method differed from the measured values of 12 energies of vacancies' formation and migration by 12% on average; 5 elements' activation energies of self-diffusion by 3% on average; 5 elements' diffusion coefficients at high temperatures by a factor of 6.9 on average (all too low); 7 tracers' activation energies in compounds by 27% on average (5 too high); and 4 tracers' diffusion coefficients in compounds by a factor of 110 on average (all too low). Those are in Al, Co, Cu, Mo, MoSi2, Ni2Si, Ni3Al, NiAl, TiAl and W, and we found no firm value for Ru, Rh or Ir. Only the compounds' tracers were outside our limits. Compounds were taken as exactly stoichiometric, though a slight excess of one element can move their energies by more than these misses.", "our_tests": "In r²SCAN, in five or six crystals of high symmetry, cells of over twice the size moved 24 single defects' formation energies by 2% on average (0.13 eV at most), and 10 vacancies' barriers by 2% (0.08 eV). One of those cells' 9 searches for an interstitial missed its lowest form, by 0.2 eV. Denser k-points moved such energies by under 1% on average, and prefactors by up to threefold. A second search, on another potential, repeated 20 of 20 defects' barriers, and VASP's single points differed on 13 by under 1% on average (0.04 eV at most). A search can still miss a lower form or route. ", "about": "As this defect travels it carries 1 Pd atom with it. A migration barrier is the highest saddle of the lowest route found on which the defect advances without end, over the lowest form that has the same atoms, which needn't lie on that route. How much it carries depends on its number too, so the activation energy adds its formation energy, with atoms taken from or given to the bulk. That is an effective energy at 300 °C, with the chemical potentials that the bulk's single defects set at the exact composition. Rates are from classical harmonic transition-state theory, with the forms in equilibrium with each other, and are poor for barriers under about 0.15 eV. All methods use r²SCAN's vibrations of all the free atoms, in which any mode under 1.0 THz counts as that, but for a saddle's unstable one. Diffusion is that of a walk on the listed hops. A hop with no prefactor of its own takes that of r²SCAN's limiting one, and a form with no vibrations of its own takes the entropy of r²SCAN's lowest. The walk's count of parallel paths can be threefold off. The temperatures stand for a working chip, an accelerated test and the hottest step in making its wiring, at zero pressure. The current's force isn't calculated here. Lengths are in Å, volumes in Å³, charges in e and moments in μB. Bader charges are rough, and are left out where the program found their basins unstable.", "search": {"about": "The potential tried the extra atom's hops, alone and in exchange with a neighbour. The defect could have at most two further misplaced atoms or empty sites, within about 5 Å. It sought no saddle over 7 eV. r²SCAN screened the likely hops by single points, and refined the lowest routes by climbing-image elastic bands.", "on the potential": {"forms": 5, "elastic bands": 92}, "in r²SCAN": {"single points": 12, "relaxations": 3, "elastic bands": 4}}, "effective formation energy of its lowest form, eV": {"r²SCAN": 2.09, "PBEsol": 2.03, "RPBE": 1.9, "spread": "0.19 eV, or 9% of their mean size"}, "supercell": [[0.0, -10.3501, 6.1305], [0.0, 10.3501, 6.1305], [-11.1664, 0.0, -6.1305]], "perfect crystal, in r²SCAN": {"Si": {"mean Bader charge": 0.62, "mean Bader volume": 12.7}, "Pd": {"mean Bader charge": -0.62, "mean Bader volume": 16.8}}, "forms, with energies over each method's lowest": [{"form": 1, "energy, eV": {"r²SCAN": 0.0, "PBEsol": 0.0, "RPBE": 0.0}, "in r²SCAN": {"parts": [{"part": "Pd interstitial", "neighbours": {"Si": "2 at 2.28, 1 at 2.29, 1 at 2.33", "Pd": "3 at 2.65, 2 at 2.72, 1 at 2.75"}, "Bader charge": -1.16, "Bader volume": 15.7}], "structure": {"elements, in order": "Si48Pd49", "positions": [[-0.95, -0.8624, 2.6351], [-1.8024, -2.6222, 5.7197], [-3.6856, -0.8627, 0.3383], [-4.6203, 7.7535, 3.5037], [-0.9694, -0.8625, 8.7365], [-1.8066, 7.7563, 5.6805], [-3.7859, -0.8626, 6.5801], [-4.5609, 1.1377, 3.5805], [-0.933, 2.5902, 2.6349], [-1.8026, 0.8965, 5.7193], [-3.7655, 2.6037, 0.3946], [-4.6204, -9.4785, 3.5037], [-0.9717, 2.5952, 8.7562], [-1.8067, 0.8688, -0.4502], [-3.7636, 2.6066, 6.5989], [-4.6022, 4.3158, 3.4898], [-0.9715, -4.3203, 8.7563], [-1.8053, 4.345, 5.709], [-3.7634, -4.3318, 6.5992], [-4.6022, -6.0408, 3.4897], [-0.933, -4.3154, 2.635], [-1.8053, -6.0703, 5.7091], [-3.7656, 6.0211, 6.5251], [-10.2021, 4.323, -2.6244], [-6.5752, -4.328, 2.6701], [-7.4397, 4.3027, -0.4264], [-9.3637, -4.3459, 0.4149], [-10.2215, -2.5951, 3.5045], [-6.8495, -0.8625, 2.4336], [-7.383, -2.5672, 5.686], [-9.3477, -0.8626, 0.443], [-10.1866, 0.8667, -2.6291], [-6.5743, -7.7449, 2.6087], [-7.4323, 0.8788, -0.4723], [-9.3463, -7.7712, 0.4434], [-10.2216, 0.87, 3.5044], [-6.5755, 2.6031, 2.67], [-7.383, 0.8423, 5.686], [-9.3638, 2.6207, 0.4149], [-10.2021, 4.302, 3.5061], [-6.5742, 6.0199, 2.6086], [-7.4399, -6.0278, -0.4265], [-9.3464, 6.0461, 0.4434], [-10.1867, -2.5918, -2.6291], [-6.5526, 9.4876, 2.6194], [-7.4321, -2.6038, -0.4724], [-9.3512, -0.8625, 6.5718], [-4.5604, -2.8619, 3.5821], [-5.652, -2.8016, 1.0588], [0.0284, -0.8626, 4.9679], [-2.6788, -2.7264, 1.8793], [-2.6725, -0.8634, 4.3596], [-5.5631, -2.6078, 7.3091], [-0.0182, -0.8625, 11.0814], [-2.781, -2.5913, 8.0317], [-2.7992, 9.4876, 4.1939], [-5.6521, 1.0767, 1.0588], [-0.0223, 2.5937, 4.9666], [-2.6784, 1.0008, 1.8792], [-2.7809, 2.6335, 4.2604], [-5.5631, 0.8829, 7.3092], [-0.0215, -7.7695, 4.9721], [-2.781, 0.8663, 8.0316], [-2.8111, -7.7585, 4.2138], [-5.5737, 4.2794, 1.1846], [-0.0215, 6.0444, 4.9721], [-2.7642, 4.2979, 1.896], [-2.811, 6.0335, 4.2139], [-5.5738, -6.0043, 1.1845], [-0.022, -4.3189, 4.9666], [-2.7643, 4.327, 8.0265], [-2.7806, -4.3587, 4.2607], [-11.1417, -6.0446, 1.1689], [-5.6368, -4.3902, 5.0346], [-8.3627, -6.0373, 1.9079], [-8.4143, -4.3053, 4.2479], [-11.143, -2.5972, 1.1681], [-5.6254, -0.8622, 5.0285], [-8.3993, -2.6396, 1.8914], [-8.4157, -0.8626, 4.2313], [-11.12, 0.8442, -4.9691], [-5.6143, 2.6377, -1.2237], [-8.3478, -9.4934, 1.8966], [-8.4117, 2.5891, -1.9154], [-11.1431, 0.8722, 1.168], [-5.637, 2.6651, 5.0346], [-8.3994, 0.9144, 1.8914], [-8.4145, 2.5802, 4.2479], [-11.1418, 4.3194, 1.1688], [-5.6143, 5.9874, 4.9069], [-8.3628, 4.3123, 1.9077], [-8.4117, -4.3141, -1.9155], [-11.1202, 7.7809, 1.1615], [-5.5832, -0.8626, -1.1776], [-8.3479, 7.7682, 1.8966], [-8.3826, -0.8625, -1.9003], [-4.5622, -0.8624, 2.4966]]}}}, {"form": 2, "energy, eV": {"r²SCAN": 1.1, "PBEsol": 1.14, "RPBE": 1.0}, "in r²SCAN": {"parts": ["Pd on Si's site", {"part": "Si interstitial", "neighbours": {"Pd": "1 at 2.25, 1 at 2.48, 2 at 2.54, 2 at 2.61, 1 at 2.74", "Si": "2 at 2.36, 1 at 2.37"}}], "the parts' distances from each other, from an antisite's lattice site": [2.07]}}, {"form": 3, "energy, eV": {"r²SCAN": 1.22, "PBEsol": 1.31, "RPBE": 1.14}, "in r²SCAN": {"parts": ["Pd on Si's site", {"part": "Si interstitial", "neighbours": {"Pd": "1 at 2.24, 1 at 2.43, 1 at 2.48, 1 at 2.52, 1 at 2.55, 1 at 2.60, 1 at 2.84", "Si": "1 at 2.37, 2 at 2.39"}}], "the parts' distances from each other, from an antisite's lattice site": [1.9]}}], "hops, with energies likewise": [{"hop": 1, "from form": 3, "to form": 1, "moves": ["Pd goes 1.79 Å along about ⟨021⟩, from Si's site to off the sites", "Si goes 1.71 Å, from off the sites to Si's site"], "saddle, eV": {"r²SCAN": 1.32, "PBEsol": 1.41, "RPBE": 1.22}}, {"hop": 2, "from form": 2, "to form": 1, "moves": ["Si goes 2.01 Å, from off the sites to Si's site", "Pd goes 1.95 Å, from Si's site to off the sites"], "saddle, eV": {"r²SCAN": 1.35, "PBEsol": 1.34, "RPBE": 1.21}, "r²SCAN Vineyard prefactor from form 1, THz": 25.0}, {"hop": 3, "from form": 1, "to form": 2, "moves": ["Pd goes 1.85 Å, from off the sites to Si's site", "Si goes 1.82 Å, from Si's site to off the sites"], "saddle, eV": {"r²SCAN": 1.48, "PBEsol": 1.47, "RPBE": 1.29}, "r²SCAN Vineyard prefactor from form 1, THz": 37.0}, {"hop": 4, "from form": 3, "to form": 1, "moves": ["Pd goes 2.14 Å along about ⟨112⟩, from Si's site to off the sites", "Si goes 1.86 Å, from off the sites to Si's site"], "saddle, eV": {"r²SCAN": 1.54, "PBEsol": 1.6, "RPBE": 1.41}, "r²SCAN Vineyard prefactor from form 1, THz": 34.0}], "directions": {"along a": {"the hops in one period of r²SCAN's route, each in some orientation and sense": [4, 3, 2, 4, 1, 3, 2, 1], "limiting hop": {"r²SCAN": 4, "PBEsol": 4, "RPBE": 4}, "migration barrier, eV": {"r²SCAN": 1.54, "PBEsol": 1.6, "RPBE": 1.41, "spread": "0.19 eV, or 12% of their mean size"}, "activation energy, with its formation, eV": {"r²SCAN": 3.63, "PBEsol": 3.63, "RPBE": 3.32, "spread": "0.31 eV, or 9% of their mean size"}, "r²SCAN migration volume": -0.6, "rates": {"r²SCAN unstable mode, i THz": 1.9, "r²SCAN Vineyard prefactor from form 1, in the fixed cell, THz": 34.0, "prefactor with thermal expansion, as used, THz": 26.0, "log10 of the passages over one such saddle each way, per second, over the number of defects in the lowest form": {"100 °C": {"r²SCAN": -7.3, "PBEsol": -8.2, "RPBE": -5.7, "spread": 2.5}, "300 °C": {"r²SCAN": -0.1, "PBEsol": -0.6, "RPBE": 1.0, "spread": 1.6}, "400 °C": {"r²SCAN": 1.9, "PBEsol": 1.5, "RPBE": 2.8, "spread": 1.3}}}, "log10 of the defect's own diffusion coefficient at 300 °C, in cm²/s": {"r²SCAN": -15.1, "PBEsol": -15.5, "RPBE": -13.9}, "limiting saddle, in r²SCAN": {"moving atoms": [{"element": "Pd", "off the straight line": 0.1, "neighbours": {"Si": "1 at 2.27, 1 at 2.62, 1 at 2.69, 1 at 2.83", "Pd": "2 at 2.57, 1 at 2.62, 1 at 2.67, 1 at 2.97"}, "Bader charge": -0.45, "Bader volume": 16.1}, {"element": "Si", "off the straight line": 0.12, "neighbours": {"Pd": "1 at 2.27, 3 at 2.45, 1 at 2.69, 1 at 2.77, 1 at 2.83", "Si": "1 at 2.35, 1 at 2.40, 1 at 2.54"}, "Bader charge": 0.62, "Bader volume": 10.4}], "structure": {"elements, in order": "Si48Pd49", "positions": [[-0.8552, -0.8606, 2.6308], [-1.8877, -2.6499, 5.5716], [-3.7005, -0.8944, 0.3227], [-4.6131, 7.7574, 3.4592], [-0.9919, -0.8873, 8.7214], [-1.7896, 7.7528, 5.6742], [-3.8146, -0.8548, 6.4966], [-4.6222, 1.0855, 3.5226], [-0.9716, 2.5788, 2.6267], [-1.7824, 0.9513, 5.7574], [-3.7726, 2.5949, 0.4496], [-4.6093, -9.457, 3.5109], [-0.9673, 2.5652, 8.7667], [-1.8117, 0.8569, -0.4553], [-3.7687, 2.5769, 6.5842], [-4.6135, 4.3273, 3.5239], [-0.9886, -4.3037, 8.7443], [-1.8074, 4.3218, 5.6802], [-3.8283, -4.3548, 6.4937], [-4.5936, -5.9869, 3.5031], [-0.9302, -4.339, 2.601], [-1.7553, -6.1688, 5.7912], [-3.7673, 6.0173, 6.567], [-10.1861, 4.3107, -2.616], [-6.4979, -4.3039, 2.7184], [-7.4967, 4.2312, -0.3834], [-9.349, -4.3251, 0.4338], [-10.2413, -2.6086, 3.4767], [-6.7774, -0.8745, 2.5747], [-7.3651, -2.5883, 5.6479], [-9.3311, -0.9001, 0.4502], [-10.1887, 0.8589, -2.6194], [-6.5646, -7.7317, 2.6471], [-7.3949, 0.8582, -0.4444], [-9.3337, -7.746, 0.464], [-10.1997, 0.8601, 3.5119], [-6.5799, 2.5568, 2.6599], [-7.4714, 0.9013, 5.7348], [-9.3595, 2.5752, 0.4343], [-10.2058, 4.3021, 3.5101], [-6.5548, 6.0331, 2.6146], [-7.4017, -6.0155, -0.4179], [-9.3512, 6.0344, 0.4418], [-10.1492, -2.6034, -2.6279], [-6.546, 9.49, 2.6089], [-7.4055, -2.6004, -0.4402], [-9.3552, -0.8721, 6.5824], [-4.449, -1.1732, 2.7353], [-5.5824, -2.6435, 1.1449], [0.0551, -0.8928, 4.9692], [-2.7058, -2.6514, 1.8469], [-2.5962, -0.6587, 4.2589], [-5.5671, -2.5851, 7.2514], [-0.0301, -0.866, 11.0865], [-2.8017, -2.6114, 7.9658], [-2.8043, 9.4661, 4.1756], [-5.5766, 0.8687, 1.1387], [-0.0206, 2.5834, 4.9661], [-2.784, 0.8594, 1.8706], [-2.8046, 2.6091, 4.2265], [-5.572, 0.9204, 7.3484], [-0.0018, -7.7871, 4.9858], [-2.7746, 0.8605, 8.0373], [-2.8086, -7.7537, 4.2405], [-5.5724, 4.2388, 1.2495], [-0.0334, 6.0279, 4.9683], [-2.7701, 4.3454, 1.9062], [-2.818, 6.05, 4.2251], [-5.5666, -6.0266, 1.1857], [0.0333, -4.3008, 4.9586], [-2.7641, 4.273, 7.9712], [-2.6175, -4.6958, 4.2454], [-11.1194, -6.0477, 1.1924], [-5.8292, -4.5935, 5.0809], [-8.3385, -6.0103, 1.9173], [-8.4612, -4.3121, 4.2417], [-11.1904, -2.5944, 1.1446], [-5.7721, -0.6121, 5.0052], [-8.366, -2.6464, 1.9041], [-8.4764, -0.8905, 4.2483], [-11.1368, 0.863, -4.9672], [-5.605, 2.6185, -1.1688], [-8.3537, -9.4911, 1.9143], [-8.4084, 2.5582, -1.9041], [-11.1278, 0.8407, 1.1827], [-5.6374, 2.6315, 5.0259], [-8.3683, 0.8704, 1.9022], [-8.4126, 2.6091, 4.2479], [-11.1381, 4.2867, 1.1625], [-5.6004, 6.0461, 4.9565], [-8.3698, 4.3039, 1.9152], [-8.385, -4.3219, -1.9082], [-11.1105, 7.7623, 1.1636], [-5.5871, -0.869, -1.191], [-8.3309, 7.7547, 1.8873], [-8.3659, -0.8658, -1.899], [-4.2279, -2.707, 4.4004]]}}}, "along b": {"the hops in one period of r²SCAN's route, each in some orientation and sense": [2, 2], "limiting hop": {"r²SCAN": 2, "PBEsol": 2, "RPBE": 2}, "migration barrier, eV": {"r²SCAN": 1.35, "PBEsol": 1.34, "RPBE": 1.21, "spread": "0.14 eV, or 11% of their mean size"}, "activation energy, with its formation, eV": {"r²SCAN": 3.45, "PBEsol": 3.37, "RPBE": 3.12, "spread": "0.33 eV, or 10% of their mean size"}, "r²SCAN migration volume": -0.6, "rates": {"r²SCAN unstable mode, i THz": 2.4, "r²SCAN Vineyard prefactor from form 1, in the fixed cell, THz": 25.0, "prefactor with thermal expansion, as used, THz": 19.0, "log10 of the passages over one such saddle each way, per second, over the number of defects in the lowest form": {"100 °C": {"r²SCAN": -5.0, "PBEsol": -4.8, "RPBE": -3.1, "spread": 1.9}, "300 °C": {"r²SCAN": 1.4, "PBEsol": 1.5, "RPBE": 2.6, "spread": 1.2}, "400 °C": {"r²SCAN": 3.2, "PBEsol": 3.3, "RPBE": 4.2, "spread": 1.0}}}, "log10 of the defect's own diffusion coefficient at 300 °C, in cm²/s": {"r²SCAN": -13.8, "PBEsol": -13.7, "RPBE": -12.6}, "limiting saddle, in r²SCAN": {"moving atoms": [{"element": "Si", "off the straight line": 0.11, "neighbours": {"Pd": "1 at 2.24, 1 at 2.43, 1 at 2.47, 3 at 2.53", "Si": "1 at 2.43, 1 at 2.45, 1 at 2.47"}, "Bader charge": 0.71, "Bader volume": 10.0}, {"element": "Pd", "off the straight line": 0.04, "neighbours": {"Si": "1 at 2.24, 1 at 2.33, 1 at 2.77, 1 at 2.89, 1 at 2.92", "Pd": "1 at 2.56, 1 at 2.60, 1 at 2.67, 1 at 2.69"}, "Bader charge": -0.7, "Bader volume": 16.7}], "structure": {"elements, in order": "Si48Pd49", "positions": [[-0.9771, -0.8908, 2.6056], [-1.7155, -2.5691, 5.667], [-3.8242, -0.9942, 0.484], [-4.6096, 7.7467, 3.5031], [-0.9883, -0.8623, 8.7655], [-1.7628, 7.7409, 5.6261], [-3.7812, -0.6708, 6.7098], [-4.618, 0.78, 3.482], [-0.9539, 2.5579, 2.6423], [-1.7725, 0.9519, 5.7998], [-3.7673, 2.5297, 0.441], [-4.6041, -9.4489, 3.5545], [-0.9576, 2.6145, 8.7874], [-1.8332, 0.8476, -0.441], [-3.7631, 2.6345, 6.5844], [-4.6041, 4.2128, 3.5093], [-0.9759, -4.3191, 8.7586], [-1.8153, 4.2947, 5.6736], [-3.7561, -4.4921, 6.6696], [-4.6108, -6.0147, 3.4747], [-0.9359, -4.3338, 2.6282], [-1.8057, -6.0562, 5.7352], [-3.8025, 6.0269, 6.5121], [-10.166, 4.3191, -2.6266], [-6.4559, -4.1964, 2.657], [-7.4247, 4.305, -0.4262], [-9.35, -4.3302, 0.423], [-10.1962, -2.5973, 3.5128], [-6.6767, -0.9028, 2.5759], [-7.4475, -2.5684, 5.703], [-9.3368, -0.8606, 0.4312], [-10.2014, 0.8743, -2.6335], [-6.5654, -7.6797, 2.6596], [-7.3963, 0.8658, -0.4522], [-9.3546, -7.7407, 0.4584], [-10.1913, 0.8674, 3.5239], [-6.5583, 2.5352, 2.6503], [-7.483, 0.9206, 5.7472], [-9.3336, 2.5786, 0.4373], [-10.2047, 4.2991, 3.4931], [-6.5653, 6.0051, 2.5822], [-7.4033, -6.0475, -0.4435], [-9.333, 6.0285, 0.4279], [-10.1805, -2.5937, -2.6345], [-6.555, 9.5089, 2.6174], [-7.4991, -2.6048, -0.5337], [-9.3577, -0.8529, 6.5877], [-4.1199, -2.5444, 5.1939], [-5.6808, -2.7376, 0.8802], [0.022, -0.8642, 4.9595], [-2.5914, -2.7346, 1.7472], [-2.6753, -0.6493, 4.3291], [-5.5635, -2.5862, 7.2719], [-0.0229, -0.8624, 11.0922], [-2.7777, -2.5991, 8.0309], [-2.8028, 9.4767, 4.2432], [-5.5839, 0.8504, 1.1513], [-0.0043, 2.5958, 4.9715], [-2.781, 0.8076, 1.8709], [-2.8038, 2.523, 4.2493], [-5.5671, 0.97, 7.3963], [-0.0198, -7.7675, 4.9822], [-2.7351, 0.95, 8.119], [-2.8098, -7.7237, 4.2597], [-5.5633, 4.2345, 1.1977], [-0.0093, 6.0188, 4.958], [-2.7424, 4.1988, 1.9516], [-2.8029, 6.0055, 4.2109], [-5.5698, -6.0054, 1.1465], [-0.0187, -4.3146, 4.9665], [-2.7695, 4.3591, 8.0086], [-2.7798, -4.3954, 4.2438], [-11.1375, -6.0397, 1.182], [-5.6346, -4.4297, 5.0068], [-8.345, -6.0071, 1.9007], [-8.3709, -4.2878, 4.2223], [-11.1479, -2.5841, 1.1881], [-5.7364, -0.6128, 5.1446], [-8.3872, -2.6003, 1.8761], [-8.4348, -0.8639, 4.2419], [-11.1602, 0.8495, -4.9633], [-5.61, 2.6094, -1.161], [-8.3636, -9.467, 1.9132], [-8.4013, 2.6019, -1.8989], [-11.1135, 0.8717, 1.1983], [-5.6137, 2.5311, 4.9739], [-8.3565, 0.8516, 1.9039], [-8.4099, 2.5983, 4.2298], [-11.1389, 4.3007, 1.1619], [-5.6104, 5.9456, 4.846], [-8.3565, 4.2999, 1.8886], [-8.4169, -4.3539, -1.9315], [-11.0756, 7.7555, 1.1511], [-5.5938, -0.8531, -1.2151], [-8.3422, 7.7583, 1.9095], [-8.4038, -0.8363, -1.9213], [-4.6765, -1.9686, 3.1051]]}}}, "along c": {"the hops in one period of r²SCAN's route, each in some orientation and sense": [4, 1, 4, 1], "limiting hop": {"r²SCAN": 4, "PBEsol": 4, "RPBE": 4}, "energies and rates": "the same as along a", "log10 of the defect's own diffusion coefficient at 300 °C, in cm²/s": {"r²SCAN": -14.8, "PBEsol": -15.4, "RPBE": -13.7}}}, "for reference, copper's vacancy, calculated alike": {"migration barrier, eV": {"r²SCAN": 0.81, "PBEsol": 0.82, "RPBE": 0.69}, "activation energy, with its formation, eV": {"r²SCAN": 1.96, "PBEsol": 2.07, "RPBE": 1.68}}, "run_times": ["r²SCAN relaxation of the crystal, and its stresses in each functional, in our DFT code (8 atoms): 150 s on 16 vCPUs (AMD EPYC).", "r²SCAN relaxation in our DFT code (96 atoms): 15 s on 16 vCPUs (AMD EPYC).", "r²SCAN single point, with a search for lower electronic states, in our DFT code (96 atoms): 338 s on 16 vCPUs (AMD EPYC).", "PBEsol single point, with a search for lower electronic states, in our DFT code (96 atoms): 97 s on 16 vCPUs (AMD EPYC).", "RPBE single point, with a search for lower electronic states, in our DFT code (96 atoms): 88 s on 16 vCPUs (AMD EPYC).", "r²SCAN vibrations in our DFT code, 6 runs (96 to 97 atoms): 14 to 521 s each on one H200.", "search for forms and paths on a learned potential (97 atoms): 1,356 s on 16 vCPUs (AMD EPYC).", "r²SCAN single points on proposed structures in our DFT code, 2 runs (97 atoms): 11 to 15 s each on one H200.", "r²SCAN relaxation in our DFT code, 3 runs (97 atoms): 8 to 10 s each on one H200.", "r²SCAN climbing-image elastic band in our DFT code, 4 runs (97 atoms): 18 to 25 s each on one H200.", "r²SCAN single point, with a search for lower electronic states, in our DFT code, 7 runs (97 atoms): 17 to 30 s each on one H200.", "PBEsol single point, with a search for lower electronic states, in our DFT code, 7 runs (97 atoms): 11 to 23 s each on one H200.", "RPBE single point, with a search for lower electronic states, in our DFT code, 7 runs (97 atoms): 11 to 20 s each on one H200."]}